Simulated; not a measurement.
{"material": "R3m BaTiO₃(11-20) on Fd-3m MgAl₂O₄(110)", "family": "junctions of semiconductors and insulators", "design": {"substrate": "MgAl2O4", "film": "BaTiO3 R3m", "fit": 1}, "method": "One abrupt interface between two stoichiometric slabs in vacuum, at 0 K, with the film strained to the substrate. Indices are on the axes of each space group's standard setting. Each crystal was relaxed beforehand in r²SCAN+rVV10 in VASP. The learned potential PET-MAD ranked its faces and endings, and with D3 chose the arrangement, and but for magnetic metals and some other magnets set the film's thinning and inner displacements and each slab's far face, which DFT holds as they are. r²SCAN+rVV10 in our DFT code (PAW, 480 eV, dipole correction) relaxed up to 6 Å on each side of the interface, and the same atoms of each slab alone, for up to three pairs of endings. The values are those of the pair with the highest work of separation less the cost of its two cuts, which is the potential's less what the bare slabs gain in DFT. Band edges are those of the unstrained bulk crystals in HSE06, plus any spin–orbit shift from r²SCAN in VASP, lined up by the atoms' potentials in each slab's middle, and followed to the interface along any field there.", "check_against_measurements": {"summary": "The valence offsets were compared with published measurements on 103 pairs, whatever face was measured, and the conduction offsets on 40, many of them derived from measured gaps. They were 0.91 and 0.93 eV off (root mean square). Half of the valence offsets were within 0.38 eV, but 19 missed by over 1 eV, and the worst by 3.9 eV. Sorted afterwards, those with a face that is said to be made neutral by a partly filled plane, or with a warning of a field, did no better than predicting no change, and those with a gap of over 6 eV were about 1.2 eV off. The work and the dipole are unchecked. About a fifth of the library was added after this comparison: most of its magnets, ordered alloys and semimetals, every crystal of over 24 atoms, and those with Pr, Nd or a noble gas.", "properties": {"valence offset": {"bar": "missed, with a mean error in a change of 0.92 eV, against a bar of 0.35 and 1.76 for predicting no change", "least_change_taken_as_resolved": "0.95 eV"}, "conduction offset": {"bar": "missed, with a mean error in a change of 0.70 eV, against a bar of 0.35 and 1.42 for predicting no change", "least_change_taken_as_resolved": "0.95 eV"}}}, "known_limit": "Our DFT code often warns that a k-mesh, which is shifted off Γ, lacks the crystal's symmetry. For 107 bulk crystals with that warning, the HSE06 gaps were within 0.1 eV of VASP's. Its effect on the slabs is untested.", "warnings": ["Nothing tests how far the two crystals would react in time, or whether this interface could be grown. Other faces, endings or oxygen contents can give very different values."], "caution": "Some of these results are doubtful; see the notes after them.", "substrate": {"formula": "MgAl2O4", "space_group": "Fd-3m", "lattice_lengths_A": [8.062, 8.062, 8.062], "face": "(110)", "cells_in_the_ending": 1, "outer_planes_before_relaxing": "AlO, O at 0.3 Å, Mg₂Al₂O₄ at 1.6 Å, Al₂O₂ at 2.9 Å (the cut goes through a plane of Al₂O₂, and leaves it partly filled, with AlO)", "on_the_relaxed_bare_face": "each element's outermost atom lies at a depth of 0.0 Å for O, 0.3 Å for Al and 1.2 Å for Mg", "hse06_gap_eV": 7.27, "r2scan_rvv10_gap_without_spin_orbit_coupling_eV": 6.22, "spin_orbit_coupling_included": false, "bare_ionisation_energy_eV": 8.0, "bare_electron_affinity_eV": 0.73}, "film": {"formula": "BaTiO3", "space_group": "R3m", "lattice_lengths_A": [5.654, 5.654, 6.944], "face": "(11-20)", "cells_in_the_ending": 1, "outer_planes_before_relaxing": "O, BaTiO at 1.4 Å, O₂ at 2.8 Å (the cut goes through a plane of O₂, and leaves it partly filled, with O)", "on_the_relaxed_bare_face": "each element's outermost atom lies at a depth of 0.0 Å for O, 1.0 Å for Ba and 1.2 Å for Ti", "note": "The lattice lengths are the unstrained crystal's, and the bare levels the strained film's.", "hse06_gap_eV": 3.67, "r2scan_rvv10_gap_without_spin_orbit_coupling_eV": 2.6, "spin_orbit_coupling_included": true, "bare_ionisation_energy_eV": 7.07, "bare_electron_affinity_eV": 3.4}, "fit": "2 cells of BaTiO₃(11-20) on 1 of MgAl₂O₄(110), with [1-102] along [1-10], in 46.0 Å² and 168 atoms; the film is strained by +0.8% and +0.5% in the plane and +0.0% along its normal", "values": {"valence_offset_eV": 0.36, "conduction_offset_eV": -3.25, "work_of_separation_J_per_m2": 2.7, "shortest_distance_across_A": 1.83, "interface_dipole_eV": -0.58, "alignment": "straddling (type I), with the lower conduction edge in BaTiO₃ and the higher valence edge in BaTiO₃"}, "standard_errors": {}, "definitions": {"valence_offset_eV": "The film's valence edge less the substrate's.", "conduction_offset_eV": "The film's conduction edge less the substrate's.", "work_of_separation_J_per_m2": "The energy to part the interface into two relaxed slabs, with the film still strained.", "shortest_distance_across_A": "The shortest distance between an atom of the substrate and one of the film.", "interface_dipole_eV": "How far joining raises the film's levels against the substrate's, from where a common vacuum level puts them."}, "search": ["the learned potential PET-MAD, with D3's dispersion, relaxed 32 placings, and has a work of separation of 2.79 J/m² for this one", "MgAl₂O₄ ends, before relaxing and in one cell of its face, in AlO, O at 0.3 Å, Mg₂Al₂O₄ at 1.6 Å, Al₂O₂ at 2.9 Å (the cut goes through a plane of Al₂O₂, and leaves it partly filled, with AlO)", "BaTiO₃ ends, before relaxing and in one cell of its face, in O, BaTiO at 1.4 Å, O₂ at 2.8 Å (the cut goes through a plane of O₂, and leaves it partly filled, with O)"], "other_endings": [], "bonding": "shortest distance across 1.83 Å (O–Al, the film's atom first); contacts within 1.17 times their covalent radii and 0.7 Å of both atoms' shortest: O–Al 4.4 per nm² at 1.83–1.88 Å, O–Mg 2.2 per nm² at 1.96 Å, Ti–O 4.4 per nm² at 1.99–2.06 Å, Ba–O 4.4 per nm² at 2.73–3.23 Å, Ba–Mg 2.2 per nm² at 3.41 Å", "structure": {"cell_A": [[5.7, 0.0, 0.0], [0.0, 8.062, 0.0], [0.0, 0.0, 53.76]], "symbols": "O Al O Mg Mg Al Al O O O O O O Al Al O O Mg Mg Al Al O O O O O O Al Al O O Mg Mg Al Al O O O O O O Al Al O O Mg Mg Al Al O O O O O O Al Al O O Mg Mg Al Al O O O O O O Al Al O O Mg Mg Al Al O O O O O O Al Al O O Mg Mg Al Al O O O O O Al O O Ba Ti O O O Ba Ti O O O Ba Ti O O O Ba Ti O O O Ba Ti O O O Ba Ti O O O Ba Ti O O O Ba Ti O O O Ba Ti O O O Ba Ti O O O Ba Ti O O O Ba Ti O O O Ba Ti O O O Ba Ti O O", "substrate_atoms": 98, "positions_from_the_learned_potential_A": [[3.7, 4.55, 7.1], [3.01, 3.0, 7.43], [2.93, 1.2, 7.3], [2.95, 5.98, 8.3], [5.48, 4.13, 8.35], [1.57, 0.89, 8.58], [4.17, 0.88, 8.72], [4.21, 2.74, 8.76], [4.38, 7.2, 8.61], [1.48, 2.97, 8.36], [1.4, 7.17, 8.51], [2.78, 1.15, 9.92], [0.07, 0.91, 9.64], [0.06, 6.99, 9.79], [2.87, 3.04, 10.07], [2.86, 4.9, 10.05], [0.0, 5.12, 10.02], [0.01, 1.99, 11.3], [2.85, 7.97, 11.41], [4.29, 5.06, 11.34], [1.42, 5.05, 11.33], [1.26, 6.92, 11.33], [1.56, 3.14, 11.36], [4.46, 6.94, 11.35], [4.14, 3.13, 11.41], [5.7, 5.15, 12.61], [2.85, 4.93, 12.61], [2.85, 3.02, 12.77], [5.7, 7.05, 12.77], [0.0, 0.9, 12.92], [2.85, 1.12, 12.92], [2.85, 6.05, 14.19], [5.7, 4.03, 14.19], [1.43, 1.01, 14.19], [4.28, 1.01, 14.19], [4.12, 2.91, 14.19], [4.43, 7.16, 14.19], [1.58, 2.91, 14.19], [1.27, 7.16, 14.19], [2.85, 1.12, 15.46], [5.7, 0.9, 15.46], [0.0, 7.05, 15.62], [2.85, 3.02, 15.62], [2.85, 4.93, 15.77], [5.7, 5.15, 15.77], [5.7, 2.02, 17.04], [2.85, 0.0, 17.04], [4.28, 5.04, 17.04], [1.43, 5.04, 17.04], [1.27, 6.95, 17.04], [1.58, 3.13, 17.04], [4.43, 6.95, 17.04], [4.12, 3.13, 17.04], [0.0, 5.15, 18.31], [2.85, 4.93, 18.31], [2.85, 3.02, 18.47], [0.0, 7.05, 18.47], [5.7, 0.9, 18.62], [2.85, 1.12, 18.62], [2.85, 6.05, 19.89], [0.0, 4.03, 19.89], [1.43, 1.01, 19.89], [4.28, 1.01, 19.89], [4.12, 2.91, 19.89], [4.43, 7.16, 19.89], [1.58, 2.91, 19.89], [1.27, 7.16, 19.89], [2.85, 1.12, 21.16], [0.0, 0.9, 21.16], [0.0, 7.05, 21.32], [2.85, 3.02, 21.32], [2.85, 4.93, 21.47], [0.0, 5.15, 21.47], [5.69, 2.01, 22.75], [2.86, 8.03, 22.75], [4.28, 5.06, 22.73], [1.42, 5.06, 22.74], [1.26, 6.95, 22.75], [1.57, 3.13, 22.72], [4.44, 6.94, 22.71], [4.12, 3.14, 22.72], [5.7, 5.14, 24.02], [2.84, 4.91, 24.01], [2.84, 3.03, 24.09], [5.67, 7.03, 24.25], [5.69, 0.95, 24.39], [2.84, 1.16, 24.28], [2.82, 6.05, 25.58], [5.67, 4.1, 25.62], [1.46, 0.97, 25.48], [4.25, 0.92, 25.58], [4.12, 2.9, 25.51], [4.29, 7.2, 25.42], [1.51, 2.89, 25.59], [1.29, 7.22, 25.56], [2.63, 1.15, 26.92], [2.92, 3.08, 26.79], [2.49, 4.81, 27.12], [5.12, 4.98, 46.66], [0.85, 2.93, 45.63], [3.92, 4.91, 45.41], [3.55, 2.99, 45.49], [5.04, 4.97, 44.0], [2.11, 4.99, 44.16], [3.7, 2.92, 42.64], [0.95, 4.87, 42.7], [0.81, 3.0, 42.7], [2.2, 4.98, 41.29], [5.05, 4.98, 41.25], [0.88, 2.92, 39.85], [3.8, 4.89, 39.85], [3.68, 3.01, 39.86], [5.05, 4.98, 38.46], [2.2, 4.98, 38.43], [3.73, 2.92, 37.03], [0.94, 4.89, 37.03], [0.82, 3.01, 37.03], [2.2, 4.98, 35.63], [5.05, 4.98, 35.6], [0.88, 2.92, 34.2], [3.8, 4.89, 34.2], [3.68, 3.01, 34.2], [5.06, 4.99, 32.83], [2.21, 5.0, 32.77], [3.7, 2.94, 31.39], [0.94, 4.91, 31.37], [0.82, 3.01, 31.38], [2.17, 5.01, 29.98], [5.04, 4.96, 30.02], [0.72, 2.94, 28.73], [3.84, 5.08, 28.55], [3.58, 2.95, 28.49], [5.18, 4.88, 27.35], [5.12, 0.95, 46.66], [0.85, 6.96, 45.63], [3.92, 0.88, 45.41], [3.55, 7.02, 45.49], [5.04, 0.94, 44.0], [2.11, 0.96, 44.16], [3.7, 6.95, 42.64], [0.95, 0.83, 42.7], [0.81, 7.03, 42.7], [2.2, 0.95, 41.29], [5.05, 0.94, 41.25], [0.88, 6.95, 39.85], [3.8, 0.86, 39.85], [3.68, 7.04, 39.86], [5.05, 0.95, 38.46], [2.2, 0.94, 38.43], [3.73, 6.95, 37.03], [0.94, 0.86, 37.03], [0.82, 7.04, 37.03], [2.2, 0.95, 35.63], [5.05, 0.94, 35.6], [0.88, 6.95, 34.2], [3.8, 0.86, 34.2], [3.68, 7.04, 34.2], [5.06, 0.95, 32.8], [2.21, 0.94, 32.74], [3.73, 6.95, 31.4], [0.96, 0.82, 31.36], [0.8, 7.04, 31.37], [2.19, 0.92, 29.92], [5.05, 0.96, 29.94], [0.89, 6.96, 28.26], [3.85, 0.85, 28.55], [3.69, 7.01, 28.56], [5.19, 1.02, 27.21]], "relaxed_positions_A": [[3.7, 4.55, 7.1], [3.01, 3.0, 7.43], [2.93, 1.2, 7.3], [2.95, 5.98, 8.3], [5.48, 4.13, 8.35], [1.57, 0.89, 8.58], [4.17, 0.88, 8.72], [4.21, 2.74, 8.76], [4.38, 7.2, 8.61], [1.48, 2.97, 8.36], [1.4, 7.17, 8.51], [2.78, 1.15, 9.92], [0.07, 0.91, 9.64], [0.06, 6.99, 9.79], [2.87, 3.04, 10.07], [2.86, 4.9, 10.05], [0.0, 5.12, 10.02], [0.01, 1.99, 11.3], [2.85, 7.97, 11.41], [4.29, 5.06, 11.34], [1.42, 5.05, 11.33], [1.26, 6.92, 11.33], [1.56, 3.14, 11.36], [4.46, 6.94, 11.35], [4.14, 3.13, 11.41], [5.7, 5.15, 12.61], [2.85, 4.93, 12.61], [2.85, 3.02, 12.77], [5.7, 7.05, 12.77], [0.0, 0.9, 12.92], [2.85, 1.12, 12.92], [2.85, 6.05, 14.19], [5.7, 4.03, 14.19], [1.43, 1.01, 14.19], [4.28, 1.01, 14.19], [4.12, 2.91, 14.19], [4.43, 7.16, 14.19], [1.58, 2.91, 14.19], [1.27, 7.16, 14.19], [2.85, 1.12, 15.46], [5.7, 0.9, 15.46], [0.0, 7.05, 15.62], [2.85, 3.02, 15.62], [2.85, 4.93, 15.77], [5.7, 5.15, 15.77], [5.7, 2.02, 17.04], [2.85, 0.0, 17.04], [4.28, 5.04, 17.04], [1.43, 5.04, 17.04], [1.27, 6.95, 17.04], [1.58, 3.13, 17.04], [4.43, 6.95, 17.04], [4.12, 3.13, 17.04], [0.0, 5.15, 18.31], [2.85, 4.93, 18.31], [2.85, 3.02, 18.47], [0.0, 7.05, 18.47], [5.7, 0.9, 18.62], [2.85, 1.12, 18.62], [2.85, 6.05, 19.89], [0.0, 4.03, 19.89], [1.43, 1.01, 19.89], [4.28, 1.01, 19.89], [4.12, 2.91, 19.89], [4.43, 7.16, 19.89], [1.58, 2.91, 19.89], [1.27, 7.16, 19.89], [2.85, 1.12, 21.16], [0.0, 0.9, 21.16], [0.0, 7.05, 21.32], [2.85, 3.02, 21.32], [2.85, 4.93, 21.47], [0.0, 5.15, 21.47], [5.69, 2.0, 22.76], [2.86, 8.03, 22.75], [4.28, 5.05, 22.74], [1.42, 5.05, 22.74], [1.26, 6.95, 22.76], [1.57, 3.13, 22.73], [4.44, 6.94, 22.72], [4.12, 3.13, 22.72], [5.7, 5.14, 24.03], [2.84, 4.91, 24.02], [2.85, 3.03, 24.1], [5.67, 7.03, 24.26], [5.7, 0.95, 24.4], [2.85, 1.16, 24.3], [2.83, 6.04, 25.61], [5.68, 4.11, 25.64], [1.47, 0.96, 25.49], [4.26, 0.92, 25.6], [4.13, 2.9, 25.53], [4.3, 7.2, 25.44], [1.51, 2.89, 25.61], [1.3, 7.22, 25.57], [2.63, 1.15, 26.94], [2.93, 3.08, 26.81], [2.48, 4.81, 27.15], [5.11, 4.98, 46.68], [0.84, 2.93, 45.64], [3.91, 4.91, 45.43], [3.54, 2.99, 45.5], [5.03, 4.98, 44.01], [2.1, 4.99, 44.18], [3.69, 2.92, 42.66], [0.94, 4.87, 42.72], [0.8, 3.0, 42.71], [2.19, 4.98, 41.3], [5.04, 4.98, 41.27], [0.86, 2.92, 39.87], [3.78, 4.89, 39.87], [3.66, 3.01, 39.87], [5.04, 4.98, 38.47], [2.19, 4.98, 38.44], [3.71, 2.92, 37.04], [0.93, 4.89, 37.04], [0.81, 3.01, 37.04], [2.19, 4.98, 35.65], [5.04, 4.98, 35.61], [0.86, 2.92, 34.21], [3.78, 4.89, 34.21], [3.66, 3.01, 34.22], [5.05, 4.99, 32.84], [2.21, 5.0, 32.78], [3.69, 2.94, 31.4], [0.93, 4.91, 31.38], [0.82, 3.01, 31.39], [2.17, 5.01, 30.0], [5.03, 4.96, 30.05], [0.72, 2.95, 28.74], [3.83, 5.08, 28.58], [3.57, 2.94, 28.51], [5.17, 4.88, 27.37], [5.11, 0.95, 46.68], [0.84, 6.96, 45.64], [3.91, 0.88, 45.43], [3.54, 7.02, 45.5], [5.03, 0.94, 44.01], [2.1, 0.96, 44.18], [3.69, 6.95, 42.66], [0.94, 0.84, 42.72], [0.8, 7.04, 42.71], [2.19, 0.95, 41.3], [5.04, 0.94, 41.27], [0.86, 6.96, 39.87], [3.78, 0.86, 39.87], [3.66, 7.04, 39.87], [5.04, 0.95, 38.47], [2.19, 0.94, 38.44], [3.71, 6.96, 37.04], [0.93, 0.86, 37.04], [0.81, 7.04, 37.04], [2.19, 0.95, 35.65], [5.04, 0.94, 35.61], [0.86, 6.96, 34.21], [3.78, 0.86, 34.21], [3.66, 7.04, 34.22], [5.05, 0.95, 32.82], [2.21, 0.94, 32.75], [3.71, 6.95, 31.42], [0.95, 0.82, 31.38], [0.79, 7.04, 31.39], [2.19, 0.91, 29.93], [5.05, 0.97, 29.96], [0.89, 6.96, 28.26], [3.84, 0.86, 28.58], [3.69, 7.0, 28.59], [5.19, 1.01, 27.23]], "largest_force_eV_per_A": 0.071}, "notes_on_the_results": {"warnings": ["MgAl₂O₄'s bare levels, and so the dipole, are those of its partly filled plane, and may be far from a real surface's. So may the line-up, where the crystals hardly bond.", "The slab of BaTiO₃ carries a field, by which its levels are put 0.18 eV lower at the interface than in its middle. The values are less sure for that.", "BaTiO₃'s bare levels, and so the dipole, are those of its partly filled plane, and may be far from a real surface's. So may the line-up, where the crystals hardly bond."]}, "run_times": ["structure search with the learned potential PET-MAD and D3 (168 atoms): 668 s on 16 vCPUs (AMD EPYC).", "r²SCAN+rVV10 potentials and edges of a bulk crystal in our DFT code, 2 runs (5 to 14 atoms): 4 to 8 s each on 16 vCPUs (AMD EPYC, Intel Xeon).", "HSE06 band edges of a bulk crystal in our DFT code, 2 runs (5 to 14 atoms): 6 to 11 s each on 16 vCPUs (AMD EPYC, Intel Xeon).", "r²SCAN+rVV10 relaxation of a slab in our DFT code, 3 runs (70 to 168 atoms): 57 to 414 s each on 16 vCPUs (AMD EPYC).", "r²SCAN+rVV10 single point of a slab in our DFT code, 3 runs (70 to 168 atoms): 56 to 212 s each on 16 vCPUs (AMD EPYC, Intel Xeon)."]}